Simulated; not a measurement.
{"material": "I-42d CuAlSe₂(101) on I-42m Cu₂ZnGeSe₄(101)", "family": "junctions of semiconductors and insulators", "design": {"substrate": "Cu2ZnGeSe4", "film": "CuAlSe2", "fit": 1}, "method": "One abrupt interface between two stoichiometric slabs in vacuum, at 0 K, with the film strained to the substrate. Indices are on the axes of each space group's standard setting. Each crystal was relaxed beforehand in r²SCAN+rVV10 in VASP. The learned potential PET-MAD ranked its faces and endings, and with D3 chose the arrangement, and but for magnetic metals and some other magnets set the film's thinning and inner displacements and each slab's far face, which DFT holds as they are. r²SCAN+rVV10 in our DFT code (PAW, 480 eV, dipole correction) relaxed up to 6 Å on each side of the interface, and the same atoms of each slab alone, for up to three pairs of endings. The values are those of the pair with the highest work of separation less the cost of its two cuts, which is the potential's less what the bare slabs gain in DFT. Band edges are those of the unstrained bulk crystals in HSE06, plus any spin–orbit shift from r²SCAN in VASP, lined up by the atoms' potentials in each slab's middle, and followed to the interface along any field there.", "check_against_measurements": {"summary": "The valence offsets were compared with published measurements on 103 pairs, whatever face was measured, and the conduction offsets on 40, many of them derived from measured gaps. They were 0.91 and 0.93 eV off (root mean square). Half of the valence offsets were within 0.38 eV, but 19 missed by over 1 eV, and the worst by 3.9 eV. Sorted afterwards, those with a face that is said to be made neutral by a partly filled plane, or with a warning of a field, did no better than predicting no change, and those with a gap of over 6 eV were about 1.2 eV off. The work and the dipole are unchecked. About a fifth of the library was added after this comparison: most of its magnets, ordered alloys and semimetals, every crystal of over 24 atoms, and those with Pr, Nd or a noble gas.", "properties": {"valence offset": {"bar": "missed, with a mean error in a change of 0.92 eV, against a bar of 0.35 and 1.76 for predicting no change", "least_change_taken_as_resolved": "0.95 eV"}, "conduction offset": {"bar": "missed, with a mean error in a change of 0.70 eV, against a bar of 0.35 and 1.42 for predicting no change", "least_change_taken_as_resolved": "0.95 eV"}}}, "known_limit": "Our DFT code often warns that a k-mesh, which is shifted off Γ, lacks the crystal's symmetry. For 107 bulk crystals with that warning, the HSE06 gaps were within 0.1 eV of VASP's. Its effect on the slabs is untested.", "warnings": ["Nothing tests how far the two crystals would react in time, or whether this interface could be grown. Other faces, endings or oxygen contents can give very different values."], "substrate": {"formula": "Cu2ZnGeSe4", "space_group": "I-42m", "lattice_lengths_A": [5.562, 5.562, 11.136], "face": "(101)", "cells_in_the_ending": 1, "outer_planes_before_relaxing": "Cu, Se at 0.6 Å, Zn at 1.2 Å, Se at 1.9 Å", "on_the_relaxed_bare_face": "each element's outermost atom lies at a depth of 0.0 Å for Se, 0.8 Å for Cu, 1.5 Å for Zn and 3.6 Å for Ge", "hse06_gap_eV": 0.8, "r2scan_rvv10_gap_without_spin_orbit_coupling_eV": 0.11, "spin_orbit_coupling_included": true, "bare_ionisation_energy_eV": 5.73, "bare_electron_affinity_eV": 4.94}, "film": {"formula": "CuAlSe2", "space_group": "I-42d", "lattice_lengths_A": [5.575, 5.575, 11.013], "face": "(101)", "cells_in_the_ending": 1, "outer_planes_before_relaxing": "Se, Al at 0.6 Å, Se at 1.2 Å, Al at 1.9 Å", "on_the_relaxed_bare_face": "each element's outermost atom lies at a depth of 0.0 Å for Se, 1.3 Å for Al and 2.9 Å for Cu", "note": "The lattice lengths are the unstrained crystal's, and the bare levels the strained film's.", "hse06_gap_eV": 2.31, "r2scan_rvv10_gap_without_spin_orbit_coupling_eV": 1.52, "spin_orbit_coupling_included": true, "bare_ionisation_energy_eV": 6.07, "bare_electron_affinity_eV": 3.76}, "fit": "1 cell of CuAlSe₂(101) on 1 of Cu₂ZnGeSe₄(101), with [010] along [010], in 34.6 Å² and 80 atoms; the film is strained by +0.8% and −0.2% in the plane and −0.1% along its normal", "values": {"valence_offset_eV": -0.6, "conduction_offset_eV": 0.92, "work_of_separation_J_per_m2": 1.39, "shortest_distance_across_A": 2.36, "interface_dipole_eV": -0.26, "alignment": "straddling (type I), with the lower conduction edge in Cu₂ZnGeSe₄ and the higher valence edge in Cu₂ZnGeSe₄"}, "standard_errors": {}, "definitions": {"valence_offset_eV": "The film's valence edge less the substrate's.", "conduction_offset_eV": "The film's conduction edge less the substrate's.", "work_of_separation_J_per_m2": "The energy to part the interface into two relaxed slabs, with the film still strained.", "shortest_distance_across_A": "The shortest distance between an atom of the substrate and one of the film.", "interface_dipole_eV": "How far joining raises the film's levels against the substrate's, from where a common vacuum level puts them."}, "search": ["the learned potential PET-MAD, with D3's dispersion, relaxed 128 placings of 4 pairs of endings, and has a work of separation of 1.40 J/m² for this one", "Cu₂ZnGeSe₄ ends, before relaxing and in one cell of its face, in Cu, Se at 0.6 Å, Zn at 1.2 Å, Se at 1.9 Å", "CuAlSe₂ ends, before relaxing and in one cell of its face, in Se, Al at 0.6 Å, Se at 1.2 Å, Al at 1.9 Å"], "other_endings": ["in the same DFT with Cu₂ZnGeSe₄ ending in Se, Ge at 0.6 Å, Se at 1.2 Å, Cu at 1.8 Å and CuAlSe₂ ending in Cu, Se at 0.6 Å, Cu at 1.2 Å, Se at 1.9 Å, which ranks 0.09 J/m² behind: valence offset −0.61 eV, conduction offset +0.90 eV, dipole −0.47 eV and work of separation 1.29 J/m², with a bare ionisation energy of 5.71 eV for Cu₂ZnGeSe₄, a bare ionisation energy of 5.85 eV for CuAlSe₂ and Cu–Se nearest across (its joined cell's furthest atom, of Ge, moved 0.09 Å; less sure, for a rearranged bare slab)", "in the same DFT with Cu₂ZnGeSe₄ ending in Se, Ge at 0.6 Å, Se at 1.2 Å, Cu at 1.8 Å, which ranks 0.26 J/m² behind: valence offset −0.44 eV, conduction offset +1.08 eV, dipole −0.09 eV and work of separation 1.13 J/m², with a bare ionisation energy of 5.71 eV for Cu₂ZnGeSe₄ and Al–Se nearest across (its joined cell's furthest atom, of Ge, moved 0.17 Å)"], "bonding": "shortest distance across 2.36 Å (Al–Se, the film's atom first); contacts within 1.17 times their covalent radii and 0.7 Å of both atoms' shortest: Al–Se 2.9 per nm² at 2.36 Å, Se–Cu 5.8 per nm² at 2.41 Å, Se–Zn 2.9 per nm² at 2.52 Å", "structure": {"cell_A": [[5.562, 0.0, 0.0], [2.781, 6.224, 0.0], [0.0, 0.0, 64.0]], "symbols": "Se Ge Se Cu Se Zn Se Cu Se Ge Se Cu Se Zn Se Cu Se Ge Se Cu Se Zn Se Cu Se Ge Se Cu Se Zn Se Cu Se Ge Se Cu Se Zn Se Cu Cu Se Cu Se Al Se Al Se Cu Se Cu Se Al Se Al Se Cu Se Cu Se Al Se Al Se Cu Se Cu Se Al Se Al Se Cu Se Cu Se Al Se Al Se", "substrate_atoms": 40, "positions_from_the_learned_potential_A": [[6.73, 5.48, 7.65], [3.19, 1.03, 8.77], [4.24, 3.12, 8.65], [2.77, 4.89, 9.37], [1.31, 0.59, 10.1], [5.56, 2.62, 10.68], [7.02, 4.46, 11.34], [2.77, 0.04, 11.94], [4.16, 1.88, 12.6], [2.78, 3.75, 13.2], [4.14, 5.65, 13.78], [5.56, 1.26, 14.44], [1.42, 3.07, 15.06], [5.56, 4.99, 15.69], [4.2, 0.69, 16.31], [2.78, 2.5, 16.93], [4.14, 4.34, 17.6], [5.56, 0.01, 18.18], [1.36, 1.91, 18.75], [5.56, 3.74, 19.42], [6.98, 5.56, 20.04], [2.78, 1.25, 20.66], [4.2, 3.18, 21.29], [2.78, 4.99, 21.91], [1.36, 0.6, 22.57], [5.56, 2.5, 23.15], [6.92, 4.39, 23.73], [2.78, 0.01, 24.39], [4.2, 1.82, 25.01], [2.78, 3.74, 25.64], [4.2, 5.66, 26.26], [5.55, 1.24, 26.89], [6.93, 3.07, 27.53], [5.56, 4.96, 28.11], [4.13, 0.63, 28.71], [2.77, 2.48, 29.36], [4.22, 4.27, 29.98], [2.84, 6.2, 30.53], [1.4, 1.87, 31.22], [5.56, 3.7, 31.86], [5.66, 3.27, 55.57], [1.75, 1.96, 56.35], [0.32, 0.7, 55.02], [4.02, 4.6, 54.74], [2.67, 2.61, 54.28], [4.09, 0.77, 53.52], [5.54, 5.07, 52.93], [6.93, 3.23, 52.31], [5.55, 1.35, 51.7], [4.16, 5.71, 51.07], [2.77, 3.84, 50.45], [4.15, 1.96, 49.82], [2.77, 0.09, 49.21], [6.92, 4.44, 48.59], [5.55, 2.57, 47.97], [1.37, 0.7, 47.35], [2.77, 5.05, 46.72], [4.16, 3.17, 46.1], [2.77, 1.3, 45.48], [6.93, 5.64, 44.85], [5.55, 3.78, 44.24], [1.36, 1.9, 43.62], [5.55, 0.03, 43.0], [4.15, 4.39, 42.39], [2.77, 2.51, 41.76], [4.16, 0.63, 41.13], [5.55, 4.98, 40.51], [6.93, 3.1, 39.88], [5.55, 1.24, 39.27], [4.14, 5.59, 38.65], [2.77, 3.71, 38.03], [4.16, 1.86, 37.42], [5.58, 6.2, 36.82], [6.94, 4.32, 36.17], [5.55, 2.45, 35.53], [1.4, 0.57, 34.95], [2.79, 4.95, 34.34], [4.13, 3.08, 33.69], [2.72, 1.23, 33.06], [6.94, 5.58, 32.48]], "relaxed_positions_A": [[6.73, 5.48, 7.65], [3.19, 1.03, 8.77], [4.24, 3.12, 8.65], [2.77, 4.89, 9.37], [1.31, 0.59, 10.1], [5.56, 2.62, 10.68], [7.02, 4.46, 11.34], [2.77, 0.04, 11.94], [4.16, 1.88, 12.6], [2.78, 3.75, 13.2], [4.14, 5.65, 13.78], [5.56, 1.26, 14.44], [1.42, 3.07, 15.06], [5.56, 4.99, 15.69], [4.2, 0.69, 16.31], [2.78, 2.5, 16.93], [4.14, 4.34, 17.6], [5.56, 0.01, 18.18], [1.36, 1.91, 18.75], [5.56, 3.74, 19.42], [6.98, 5.56, 20.04], [2.78, 1.25, 20.66], [4.2, 3.18, 21.29], [2.78, 4.99, 21.91], [1.36, 0.6, 22.57], [5.56, 2.5, 23.15], [6.92, 4.39, 23.73], [2.78, 0.01, 24.39], [4.2, 1.82, 25.01], [2.78, 3.74, 25.64], [4.2, 5.66, 26.26], [5.55, 1.24, 26.89], [6.93, 3.07, 27.54], [5.57, 4.96, 28.11], [4.13, 0.64, 28.7], [2.78, 2.48, 29.37], [4.22, 4.27, 29.98], [2.84, 6.2, 30.53], [1.39, 1.88, 31.22], [5.56, 3.71, 31.87], [5.66, 3.27, 55.58], [1.75, 1.97, 56.37], [0.33, 0.71, 55.03], [4.02, 4.6, 54.75], [2.67, 2.62, 54.29], [4.09, 0.77, 53.53], [5.54, 5.07, 52.95], [6.94, 3.23, 52.33], [5.55, 1.36, 51.71], [4.16, 5.72, 51.09], [2.77, 3.84, 50.46], [4.15, 1.96, 49.83], [2.77, 0.1, 49.22], [6.92, 4.45, 48.6], [5.55, 2.57, 47.98], [1.37, 0.71, 47.37], [2.77, 5.05, 46.74], [4.16, 3.18, 46.12], [2.77, 1.3, 45.5], [6.93, 5.65, 44.87], [5.55, 3.78, 44.25], [1.36, 1.91, 43.63], [5.55, 0.03, 43.01], [4.15, 4.39, 42.4], [2.77, 2.51, 41.77], [4.16, 0.64, 41.15], [5.55, 4.99, 40.53], [6.93, 3.11, 39.9], [5.55, 1.24, 39.29], [4.14, 5.59, 38.67], [2.77, 3.72, 38.05], [4.16, 1.86, 37.43], [5.57, 6.2, 36.83], [6.94, 4.33, 36.18], [5.55, 2.45, 35.55], [1.39, 0.58, 34.96], [2.78, 4.95, 34.34], [4.13, 3.08, 33.7], [2.71, 1.23, 33.06], [6.94, 5.59, 32.49]], "largest_force_eV_per_A": 0.007}, "run_times": ["structure search with the learned potential PET-MAD and D3 (80 atoms): 243 s on 16 vCPUs (AMD EPYC).", "r²SCAN+rVV10 potentials and edges of a bulk crystal in our DFT code, 2 runs (8 atoms): 7 to 9 s each on 16 vCPUs (AMD EPYC, Intel Xeon).", "HSE06 band edges of a bulk crystal in our DFT code, 2 runs (8 atoms): 10 to 12 s each on 16 vCPUs (AMD EPYC).", "r²SCAN+rVV10 relaxation of a slab in our DFT code, 7 runs (40 to 80 atoms): 47 to 278 s each on 16 vCPUs (AMD EPYC).", "r²SCAN+rVV10 single point of a slab in our DFT code, 7 runs (40 to 80 atoms): 30 to 95 s each on 16 vCPUs (AMD EPYC, Intel Xeon)."]}